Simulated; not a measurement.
{"material": "P2₁/c XeF₄(100) on P6₃/m Si₃N₄(11-20)", "family": "junctions of semiconductors and insulators", "design": {"substrate": "Si3N4", "film": "XeF4", "fit": 1}, "method": "One abrupt interface between two stoichiometric slabs in vacuum, at 0 K, with the film strained to the substrate. Indices are on the axes of each space group's standard setting. Each crystal was relaxed beforehand in r²SCAN+rVV10 in VASP. The learned potential PET-MAD ranked its faces and endings, and with D3 chose the arrangement, and but for magnetic metals and some other magnets set the film's thinning and inner displacements and each slab's far face, which DFT holds as they are. r²SCAN+rVV10 in our DFT code (PAW, 480 eV, dipole correction) relaxed up to 6 Å on each side of the interface, and the same atoms of each slab alone, for up to three pairs of endings. The values are those of the pair with the highest work of separation less the cost of its two cuts, which is the potential's less what the bare slabs gain in DFT. Band edges are those of the unstrained bulk crystals in HSE06, plus any spin–orbit shift from r²SCAN in VASP, lined up by the atoms' potentials in each slab's middle, and followed to the interface along any field there.", "check_against_measurements": {"summary": "The valence offsets were compared with published measurements on 103 pairs, whatever face was measured, and the conduction offsets on 40, many of them derived from measured gaps. They were 0.91 and 0.93 eV off (root mean square). Half of the valence offsets were within 0.38 eV, but 19 missed by over 1 eV, and the worst by 3.9 eV. Sorted afterwards, those with a face that is said to be made neutral by a partly filled plane, or with a warning of a field, did no better than predicting no change, and those with a gap of over 6 eV were about 1.2 eV off. The work and the dipole are unchecked. About a fifth of the library was added after this comparison: most of its magnets, ordered alloys and semimetals, every crystal of over 24 atoms, and those with Pr, Nd or a noble gas.", "properties": {"valence offset": {"bar": "missed, with a mean error in a change of 0.92 eV, against a bar of 0.35 and 1.76 for predicting no change", "least_change_taken_as_resolved": "0.95 eV"}, "conduction offset": {"bar": "missed, with a mean error in a change of 0.70 eV, against a bar of 0.35 and 1.42 for predicting no change", "least_change_taken_as_resolved": "0.95 eV"}}}, "warnings": ["Nothing tests how far the two crystals would react in time, or whether this interface could be grown. Other faces, endings or oxygen contents can give very different values."], "caution": "Some of these results are doubtful; see the notes after them.", "substrate": {"formula": "Si3N4", "space_group": "P6_3/m", "lattice_lengths_A": [7.597, 7.597, 2.903], "face": "(11-20)", "cells_in_the_ending": 1, "outer_planes_before_relaxing": "Si₂N, N at 1.1 Å, N at 1.4 Å, SiN₂ at 2.3 Å (the cut goes through a plane of Si₂N₂, and leaves it partly filled, with Si₂N)", "on_the_relaxed_bare_face": "each element's outermost atom lies at a depth of 0.0 Å for Si and 0.1 Å for N", "hse06_gap_eV": 5.79, "r2scan_rvv10_gap_without_spin_orbit_coupling_eV": 4.97, "spin_orbit_coupling_included": false, "bare_ionisation_energy_eV": 6.41, "bare_electron_affinity_eV": 0.62}, "film": {"formula": "XeF4", "space_group": "P2_1/c", "lattice_lengths_A": [4.811, 5.646, 6.76], "face": "(100)", "cells_in_the_ending": 1, "outer_planes_before_relaxing": "F₂, Xe₂F₂ at 1.6 Å, F₂ at 2.0 Å", "on_the_relaxed_bare_face": "each element's outermost atom lies at a depth of 0.0 Å for F and 1.7 Å for Xe", "note": "The lattice lengths are the unstrained crystal's, and the bare levels the strained film's.", "hse06_gap_eV": 4.65, "r2scan_rvv10_gap_without_spin_orbit_coupling_eV": 3.49, "spin_orbit_coupling_included": true, "bare_ionisation_energy_eV": 9.78, "bare_electron_affinity_eV": 5.14}, "fit": "2 cells of XeF₄(100) on 2 of Si₃N₄(11-20), with [010] along [0001], in 76.4 Å² and 240 atoms; the film is strained by +2.8% and −2.7% in the plane and +0.2% along its normal", "values": {"valence_offset_eV": -1.36, "conduction_offset_eV": -2.51, "work_of_separation_J_per_m2": 3.98, "shortest_distance_across_A": 1.57, "interface_dipole_eV": 2.01, "alignment": "staggered (type II), with the lower conduction edge in XeF₄ and the higher valence edge in Si₃N₄"}, "standard_errors": {"valence_offset_eV": 0.06, "conduction_offset_eV": 0.06, "interface_dipole_eV": 0.06}, "definitions": {"valence_offset_eV": "The film's valence edge less the substrate's.", "conduction_offset_eV": "The film's conduction edge less the substrate's.", "work_of_separation_J_per_m2": "The energy to part the interface into two relaxed slabs, with the film still strained.", "shortest_distance_across_A": "The shortest distance between an atom of the substrate and one of the film.", "interface_dipole_eV": "How far joining raises the film's levels against the substrate's, from where a common vacuum level puts them.", "standard_errors": "Rough allowances for tied endings, a field in a slab, charge in r²SCAN's bands or a semimetal's gap on the k-mesh. They aren't statistical, and leave out the method's own error."}, "search": ["the learned potential PET-MAD, with D3's dispersion, relaxed 32 placings of 2 pairs of endings, and has a work of separation of 4.10 J/m² for this one", "Si₃N₄ ends, before relaxing and in one cell of its face, in Si₂N, N at 1.1 Å, N at 1.4 Å, SiN₂ at 2.3 Å (the cut goes through a plane of Si₂N₂, and leaves it partly filled, with Si₂N)", "XeF₄ ends, before relaxing and in one cell of its face, in F₂, Xe₂F₂ at 1.6 Å, F₂ at 2.0 Å"], "other_endings": [], "bonding": "shortest distance across 1.57 Å (F–Si, the film's atom first); contacts within 1.17 times their covalent radii and 0.7 Å of both atoms' shortest: F–Si 5.2 per nm² at 1.57–1.58 Å", "structure": {"cell_A": [[5.805, 0.0, 0.0], [0.0, 13.159, 0.0], [0.0, 0.0, 56.0]], "symbols": "Si N Si N N Si N N Si N N Si N Si Si N Si N N Si N N Si N N Si N Si Si N Si N N Si N N Si N N Si N Si Si N Si N N Si N N Si N N Si N Si Si N Si N N Si N N Si N N Si N Si Si N Si N N Si N N Si N N Si N Si Si N Si N N Si N N Si N N Si N Si Si N Si N N Si N N Si N N Si N Si Si N Si N N Si N N Si N N Si N Si Si N Si N N Si N N Si N N Si N Si F F F F Xe Xe F F F F F F F F Xe Xe F F F F F F F F Xe Xe F F F F F F F F Xe Xe F F F F F F F F Xe Xe F F F F F F F F Xe Xe F F F F F F F F Xe Xe F F F F F F F F Xe Xe F F F F F F F F Xe Xe F F F F F F F F Xe Xe F F F F", "substrate_atoms": 140, "positions_from_the_learned_potential_A": [[0.72, 1.4, 7.12], [2.17, 0.31, 7.13], [2.18, 12.03, 7.95], [0.72, 11.3, 8.33], [0.72, 2.19, 8.63], [2.17, 2.75, 9.46], [2.18, 4.4, 9.68], [0.73, 8.76, 9.64], [0.73, 10.37, 9.96], [2.18, 11.07, 10.63], [2.18, 1.89, 10.99], [0.73, 7.73, 10.99], [2.18, 6.8, 11.1], [2.18, 5.08, 11.23], [0.72, 1.51, 11.85], [0.72, 12.95, 12.07], [2.18, 12.02, 12.09], [0.72, 4.63, 12.1], [0.73, 8.77, 12.44], [2.18, 9.24, 13.23], [2.18, 10.97, 13.44], [0.73, 2.19, 13.44], [0.73, 3.91, 13.66], [2.18, 4.41, 14.47], [2.18, 8.55, 14.81], [0.73, 1.15, 14.82], [2.18, 0.2, 14.85], [2.18, 11.64, 15.04], [0.73, 8.1, 15.65], [0.73, 6.38, 15.84], [2.18, 5.43, 15.87], [0.73, 11.19, 15.87], [0.73, 2.17, 16.22], [2.18, 2.67, 17.03], [2.18, 4.39, 17.24], [0.73, 8.77, 17.24], [0.73, 10.49, 17.46], [2.18, 10.99, 18.27], [2.18, 1.97, 18.61], [0.73, 7.73, 18.62], [2.18, 6.78, 18.65], [2.18, 5.06, 18.84], [0.73, 1.52, 19.45], [0.73, 12.96, 19.64], [2.18, 12.01, 19.66], [0.73, 4.61, 19.67], [0.73, 8.75, 20.02], [2.18, 9.25, 20.83], [2.18, 10.96, 21.05], [0.73, 2.19, 21.05], [0.73, 3.91, 21.25], [2.18, 4.43, 22.05], [2.21, 8.33, 22.24], [0.73, 1.11, 22.39], [2.21, 0.22, 22.41], [2.19, 11.67, 22.62], [0.81, 8.07, 23.2], [0.72, 6.4, 23.42], [2.1, 5.38, 23.51], [0.73, 11.26, 23.46], [0.73, 1.92, 23.88], [2.1, 2.62, 24.68], [1.52, 4.29, 24.76], [1.38, 8.85, 24.67], [0.81, 10.46, 25.01], [2.18, 11.02, 25.85], [2.19, 1.93, 26.26], [0.72, 1.45, 27.05], [0.7, 12.89, 27.15], [2.18, 12.01, 27.22], [3.63, 1.4, 7.12], [5.08, 0.31, 7.13], [5.08, 12.03, 7.95], [3.63, 11.3, 8.33], [3.63, 2.19, 8.63], [5.08, 2.75, 9.46], [5.08, 4.4, 9.68], [3.63, 8.76, 9.64], [3.63, 10.37, 9.96], [5.08, 11.07, 10.63], [5.08, 1.89, 10.99], [3.63, 7.73, 10.99], [5.08, 6.8, 11.1], [5.08, 5.08, 11.23], [3.63, 1.51, 11.85], [3.63, 12.95, 12.07], [5.08, 12.02, 12.09], [3.63, 4.63, 12.1], [3.63, 8.77, 12.44], [5.08, 9.24, 13.23], [5.08, 10.97, 13.44], [3.63, 2.19, 13.44], [3.63, 3.91, 13.66], [5.08, 4.41, 14.47], [5.08, 8.55, 14.81], [3.63, 1.15, 14.82], [5.08, 0.2, 14.85], [5.08, 11.64, 15.04], [3.63, 8.1, 15.65], [3.63, 6.38, 15.84], [5.08, 5.43, 15.87], [3.63, 11.19, 15.87], [3.63, 2.17, 16.22], [5.08, 2.67, 17.03], [5.08, 4.39, 17.24], [3.63, 8.77, 17.24], [3.63, 10.49, 17.46], [5.08, 10.99, 18.27], [5.08, 1.97, 18.61], [3.63, 7.73, 18.62], [5.08, 6.78, 18.65], [5.08, 5.06, 18.84], [3.63, 1.52, 19.45], [3.63, 12.96, 19.64], [5.08, 12.01, 19.66], [3.63, 4.61, 19.67], [3.63, 8.75, 20.02], [5.08, 9.25, 20.83], [5.08, 10.96, 21.05], [3.63, 2.22, 21.04], [3.63, 3.93, 21.25], [5.08, 4.43, 22.03], [5.07, 8.55, 22.54], [3.63, 1.21, 22.43], [5.05, 0.22, 22.41], [5.07, 11.66, 22.63], [3.56, 7.98, 23.26], [3.63, 6.23, 23.62], [5.16, 5.39, 23.49], [3.63, 11.23, 23.47], [3.63, 2.31, 23.88], [5.17, 2.63, 24.66], [5.74, 4.29, 24.72], [2.96, 8.81, 24.69], [3.56, 10.42, 25.02], [5.09, 10.77, 25.79], [5.09, 1.96, 26.25], [3.65, 1.45, 27.03], [3.66, 12.88, 27.18], [5.09, 11.9, 27.15], [2.21, 9.79, 48.88], [0.79, 13.0, 48.84], [5.73, 8.6, 47.39], [3.08, 11.9, 47.34], [0.02, 0.07, 47.05], [2.97, 9.93, 47.08], [0.12, 11.27, 46.8], [2.87, 7.97, 46.9], [3.8, 10.06, 45.29], [4.99, 0.28, 45.27], [2.04, 12.47, 44.78], [0.98, 9.17, 44.78], [5.72, 11.26, 43.27], [3.08, 7.98, 43.26], [0.06, 9.31, 43.03], [2.96, 12.6, 43.03], [0.17, 7.35, 42.8], [2.83, 10.64, 42.79], [3.87, 12.75, 41.29], [4.95, 9.45, 41.29], [2.03, 8.43, 40.73], [0.98, 11.73, 40.73], [5.72, 7.25, 39.24], [3.08, 10.55, 39.23], [0.06, 11.88, 39.0], [2.96, 8.59, 39.0], [0.17, 9.92, 38.77], [2.83, 0.05, 38.76], [3.87, 8.74, 37.26], [4.95, 12.02, 37.26], [2.03, 11.0, 36.7], [0.98, 7.72, 36.7], [5.72, 9.82, 35.21], [3.08, 13.11, 35.2], [0.06, 7.86, 34.97], [2.96, 11.15, 34.97], [0.17, 12.48, 34.74], [2.83, 9.2, 34.73], [3.82, 11.29, 33.16], [4.95, 8.03, 33.24], [1.45, 0.92, 31.85], [1.45, 9.4, 32.4], [5.07, 12.73, 30.46], [3.5, 9.76, 30.42], [0.41, 10.71, 31.4], [3.19, 0.3, 31.12], [0.53, 8.74, 30.11], [2.15, 11.16, 28.55], [3.69, 8.68, 27.67], [5.12, 10.98, 28.42], [2.21, 3.21, 48.88], [0.79, 6.42, 48.84], [5.73, 2.02, 47.39], [3.08, 5.32, 47.34], [0.02, 6.65, 47.05], [2.97, 3.35, 47.08], [0.12, 4.69, 46.8], [2.87, 1.39, 46.9], [3.8, 3.48, 45.29], [4.99, 6.86, 45.27], [2.04, 5.89, 44.78], [0.98, 2.59, 44.78], [5.72, 4.68, 43.27], [3.08, 1.4, 43.26], [0.06, 2.73, 43.03], [2.96, 6.02, 43.03], [0.17, 0.77, 42.8], [2.83, 4.06, 42.79], [3.87, 6.18, 41.29], [4.95, 2.87, 41.29], [2.03, 1.85, 40.73], [0.98, 5.15, 40.73], [5.72, 0.67, 39.24], [3.08, 3.97, 39.23], [0.06, 5.3, 39.0], [2.96, 2.01, 39.0], [0.17, 3.34, 38.77], [2.83, 6.63, 38.76], [3.87, 2.16, 37.26], [4.95, 5.44, 37.26], [2.03, 4.42, 36.7], [0.98, 1.14, 36.7], [5.72, 3.24, 35.21], [3.08, 6.54, 35.2], [0.06, 1.28, 34.97], [2.96, 4.57, 34.97], [0.17, 5.9, 34.74], [2.83, 2.62, 34.73], [3.86, 4.7, 33.23], [4.98, 1.48, 33.2], [2.77, 7.19, 31.25], [1.05, 4.32, 32.63], [5.12, 5.86, 31.01], [2.34, 3.34, 30.37], [0.78, 4.57, 30.67], [3.25, 7.98, 29.52], [0.74, 1.99, 28.53], [2.95, 6.2, 28.72], [3.68, 2.05, 28.49], [0.49, 4.83, 28.73]], "relaxed_positions_A": [[0.72, 1.4, 7.12], [2.17, 0.31, 7.13], [2.18, 12.03, 7.95], [0.72, 11.3, 8.33], [0.72, 2.19, 8.63], [2.17, 2.75, 9.46], [2.18, 4.4, 9.68], [0.73, 8.76, 9.64], [0.73, 10.37, 9.96], [2.18, 11.07, 10.63], [2.18, 1.89, 10.99], [0.73, 7.73, 10.99], [2.18, 6.8, 11.1], [2.18, 5.08, 11.23], [0.72, 1.51, 11.85], [0.72, 12.95, 12.07], [2.18, 12.02, 12.09], [0.72, 4.63, 12.1], [0.73, 8.77, 12.44], [2.18, 9.24, 13.23], [2.18, 10.97, 13.44], [0.73, 2.19, 13.44], [0.73, 3.91, 13.66], [2.18, 4.41, 14.47], [2.18, 8.55, 14.81], [0.73, 1.15, 14.82], [2.18, 0.2, 14.85], [2.18, 11.64, 15.04], [0.73, 8.1, 15.65], [0.73, 6.38, 15.84], [2.18, 5.43, 15.87], [0.73, 11.19, 15.87], [0.73, 2.17, 16.22], [2.18, 2.67, 17.03], [2.18, 4.39, 17.24], [0.73, 8.77, 17.24], [0.73, 10.49, 17.46], [2.18, 10.99, 18.27], [2.18, 1.97, 18.61], [0.73, 7.73, 18.62], [2.18, 6.78, 18.65], [2.18, 5.06, 18.84], [0.73, 1.52, 19.45], [0.73, 12.96, 19.64], [2.18, 12.01, 19.66], [0.73, 4.61, 19.67], [0.73, 8.75, 20.02], [2.18, 9.25, 20.83], [2.17, 10.96, 21.06], [0.73, 2.19, 21.05], [0.72, 3.91, 21.25], [2.18, 4.43, 22.04], [2.21, 8.32, 22.24], [0.73, 1.11, 22.4], [2.21, 0.22, 22.42], [2.19, 11.67, 22.63], [0.8, 8.06, 23.2], [0.72, 6.39, 23.42], [2.1, 5.36, 23.51], [0.73, 11.26, 23.48], [0.73, 1.9, 23.91], [2.1, 2.6, 24.69], [1.51, 4.26, 24.75], [1.4, 8.84, 24.67], [0.81, 10.45, 25.01], [2.19, 11.0, 25.87], [2.19, 1.92, 26.28], [0.73, 1.43, 27.06], [0.7, 12.87, 27.17], [2.18, 11.99, 27.23], [3.63, 1.4, 7.12], [5.08, 0.31, 7.13], [5.08, 12.03, 7.95], [3.63, 11.3, 8.33], [3.63, 2.19, 8.63], [5.08, 2.75, 9.46], [5.08, 4.4, 9.68], [3.63, 8.76, 9.64], [3.63, 10.37, 9.96], [5.08, 11.07, 10.63], [5.08, 1.89, 10.99], [3.63, 7.73, 10.99], [5.08, 6.8, 11.1], [5.08, 5.08, 11.23], [3.63, 1.51, 11.85], [3.63, 12.95, 12.07], [5.08, 12.02, 12.09], [3.63, 4.63, 12.1], [3.63, 8.77, 12.44], [5.08, 9.24, 13.23], [5.08, 10.97, 13.44], [3.63, 2.19, 13.44], [3.63, 3.91, 13.66], [5.08, 4.41, 14.47], [5.08, 8.55, 14.81], [3.63, 1.15, 14.82], [5.08, 0.2, 14.85], [5.08, 11.64, 15.04], [3.63, 8.1, 15.65], [3.63, 6.38, 15.84], [5.08, 5.43, 15.87], [3.63, 11.19, 15.87], [3.63, 2.17, 16.22], [5.08, 2.67, 17.03], [5.08, 4.39, 17.24], [3.63, 8.77, 17.24], [3.63, 10.49, 17.46], [5.08, 10.99, 18.27], [5.08, 1.97, 18.61], [3.63, 7.73, 18.62], [5.08, 6.78, 18.65], [5.08, 5.06, 18.84], [3.63, 1.52, 19.45], [3.63, 12.96, 19.64], [5.08, 12.01, 19.66], [3.63, 4.61, 19.67], [3.63, 8.75, 20.02], [5.08, 9.25, 20.83], [5.08, 10.96, 21.06], [3.63, 2.22, 21.05], [3.63, 3.94, 21.25], [5.08, 4.43, 22.04], [5.06, 8.54, 22.54], [3.63, 1.21, 22.43], [5.05, 0.22, 22.42], [5.07, 11.66, 22.64], [3.56, 7.96, 23.26], [3.63, 6.22, 23.64], [5.16, 5.37, 23.5], [3.63, 11.23, 23.49], [3.64, 2.3, 23.89], [5.17, 2.61, 24.67], [5.75, 4.27, 24.74], [2.95, 8.8, 24.69], [3.55, 10.42, 25.02], [5.08, 10.74, 25.8], [5.09, 1.95, 26.27], [3.66, 1.44, 27.04], [3.67, 12.87, 27.19], [5.08, 11.88, 27.15], [2.13, 9.82, 48.88], [0.71, 13.02, 48.84], [5.66, 8.63, 47.39], [3.0, 11.92, 47.35], [-0.06, 0.09, 47.06], [2.89, 9.96, 47.08], [0.04, 11.29, 46.81], [2.79, 7.99, 46.91], [3.73, 10.09, 45.29], [4.91, 0.31, 45.27], [1.97, 12.49, 44.79], [0.91, 9.19, 44.78], [5.65, 11.29, 43.28], [3.01, 8.0, 43.26], [-0.01, 9.33, 43.04], [2.88, 12.62, 43.03], [0.1, 7.37, 42.8], [2.76, 10.66, 42.8], [3.8, 12.78, 41.3], [4.88, 9.48, 41.3], [1.95, 8.46, 40.73], [0.91, 11.75, 40.74], [5.65, 7.28, 39.25], [3.01, 10.57, 39.23], [-0.01, 11.9, 39.01], [2.88, 8.61, 39.0], [0.1, 9.94, 38.77], [2.76, 0.07, 38.77], [3.8, 8.77, 37.27], [4.88, 12.04, 37.27], [1.95, 11.02, 36.7], [0.91, 7.74, 36.71], [5.65, 9.84, 35.22], [3.01, 13.14, 35.2], [-0.01, 7.89, 34.98], [2.88, 11.18, 34.97], [0.1, 12.51, 34.74], [2.76, 9.22, 34.74], [3.75, 11.36, 33.22], [4.88, 8.02, 33.27], [1.32, 1.1, 31.77], [1.36, 9.65, 32.61], [4.88, 12.84, 30.47], [3.3, 9.69, 30.61], [0.31, 10.82, 31.4], [3.06, 0.42, 31.12], [0.42, 8.7, 30.51], [2.17, 11.15, 28.57], [3.68, 8.63, 27.99], [5.1, 10.97, 28.44], [2.13, 3.24, 48.88], [0.71, 6.44, 48.84], [5.66, 2.05, 47.39], [3.0, 5.34, 47.35], [-0.06, 6.67, 47.06], [2.89, 3.38, 47.08], [0.04, 4.71, 46.81], [2.79, 1.41, 46.91], [3.73, 3.51, 45.29], [4.91, 6.89, 45.27], [1.97, 5.91, 44.79], [0.91, 2.61, 44.78], [5.65, 4.71, 43.28], [3.01, 1.42, 43.26], [-0.01, 2.75, 43.04], [2.88, 6.04, 43.03], [0.1, 0.79, 42.8], [2.76, 4.09, 42.8], [3.8, 6.2, 41.3], [4.88, 2.9, 41.3], [1.95, 1.88, 40.73], [0.91, 5.17, 40.74], [5.65, 0.7, 39.25], [3.01, 3.99, 39.23], [-0.01, 5.32, 39.01], [2.88, 2.03, 39.0], [0.1, 3.36, 38.77], [2.76, 6.65, 38.77], [3.8, 2.19, 37.27], [4.88, 5.46, 37.27], [1.95, 4.44, 36.7], [0.91, 1.16, 36.71], [5.65, 3.26, 35.22], [3.01, 6.56, 35.2], [-0.01, 1.31, 34.98], [2.88, 4.6, 34.97], [0.1, 5.93, 34.74], [2.76, 2.64, 34.74], [3.77, 4.7, 33.25], [4.89, 1.46, 33.25], [2.67, 7.09, 31.46], [0.92, 4.21, 32.58], [4.94, 5.51, 30.92], [2.44, 3.49, 30.4], [0.77, 4.49, 30.64], [3.17, 7.92, 29.76], [0.76, 1.95, 28.56], [3.02, 6.15, 28.93], [3.68, 2.03, 28.51], [0.55, 4.73, 28.71]], "largest_force_eV_per_A": 0.149}, "notes_on_the_results": {"warnings": ["The slab of Si₃N₄ carries a field, by which its levels are put 0.38 eV lower at the interface than in its middle. The values are less sure for that.", "Alone, the slab of Si₃N₄ has states deep in its gap, as a face that isn't fully reconstructed does. Its bare levels, the dipole and the work may therefore be far from a real surface's, and so may the line-up where the crystals hardly bond.", "The joined cell has next to no gap in r²SCAN, so the offsets depend on how the states there are filled.", "The joined cell has rearranged, moving an atom of F in XeF₄ by 2.3 Å, and another search could end elsewhere.", "The crystals have begun to react or mix, and the values include that. These atoms have lost at least half of their shortest bonds to their own crystal, and are bonded to the other: 4 F of XeF₄ (from Xe to Si)."]}, "run_times": ["structure search with the learned potential PET-MAD and D3 (240 atoms): 1,048 s on 16 vCPUs (AMD EPYC).", "r²SCAN+rVV10 potentials and edges of a bulk crystal in our DFT code, 2 runs (10 to 14 atoms): 7 to 11 s each on 16 vCPUs (AMD EPYC).", "HSE06 band edges of a bulk crystal in our DFT code, 2 runs (10 to 14 atoms): 10 to 12 s each on 16 vCPUs (AMD EPYC).", "r²SCAN+rVV10 relaxation of a slab in our DFT code, 3 runs (100 to 240 atoms): 177 to 3,248 s each on 16 vCPUs (Intel Xeon).", "r²SCAN+rVV10 single point of a slab in our DFT code, 3 runs (100 to 240 atoms): 62 to 309 s each on 16 vCPUs (Intel Xeon)."]}